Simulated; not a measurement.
{"formula": "CaYBi", "space_group": "I4/mmm", "property": "magnetic ground state among collinear orders", "method": {"name": "r²SCAN+rVV10", "program": "dft", "known_error": "On metals with no moment on V to Ni or in an f shell in our tests, it told rightly whether a magnet has a net moment or is an antiferromagnet in 4 of 7, gave moments to 7 of 18 that have no magnetic order, and made weak magnets' moments several times too large. Its competing phases and elements may have used any of our builds. Put on one zero, their energies agreed within 0.13 meV per atom in nine of ten, but about one magnetic run in fifty ended in another state."}, "notes": ["The moments are spins alone, and a site's is that within a sphere whose radius is about 0.4 of its atom's shortest bond.", "The values with spin–orbit coupling rest on a further run, with no atom moved and the spins started along c. All the others leave it out.", "The polarisation is averaged over about 0.1 eV.", "r²SCAN+rVV10 can give a metal moments that are too large, or that the real one lacks, and can choose the wrong order."], "caution": "Some of these results are doubtful; see the notes after them.", "values": {"magnetic_order": "ferromagnetic", "kind_of_order_is_decided_in_this_method": false, "net_moment_μB_per_formula_unit": 0.67, "magnetisation_T": 0.082, "site_moments_μB": {"Y": 0.39}, "spin_polarisation_at_fermi_level_percent": 56, "with_spin_orbit": {"sizes_of_spin_moments_μB": {"Y": 0.42}, "net_spin_moment_μB_per_formula_unit": 0.73}, "without_it_on_the_same_k_points": {"sizes_of_spin_moments_μB": {"Y": 0.41}, "net_spin_moment_μB_per_formula_unit": 0.73}, "list_of_orders": [{"order": "parallel spins", "energy_meV_per_magnetic_atom": 0}, {"order": "spins opposed in none of the Y–Y pairs at 3.35 Å, none at 4.74 Å and all at 8.45 Å", "energy_meV_per_magnetic_atom": 2.1}, {"order": "spins opposed in half of the Y–Y pairs at 4.74 Å (0.5 μB on only half of the Y)", "energy_meV_per_magnetic_atom": 21}, {"order": "spins opposed in 1/4 of the Y–Y pairs at 3.35 Å, half at 4.74 Å and none at 8.45 Å", "energy_meV_per_magnetic_atom": 25}]}, "structure": {"cell": {"a": 4.744, "c": 16.9}, "sites": [["Ca", "4e", 0, 0, 0.1729], ["Y", "4c", 0, 0.5, 0], ["Bi", "4e", 0, 0, 0.3646]], "relaxed_in": "r²SCAN+rVV10", "starting_structure": "a guess, made by putting other elements into a structure that a learned potential had relaxed, and scaling its cell"}, "ground_state": {"method": "r²SCAN+rVV10", "program": "dft", "energy_above_hull_meV_per_atom": 25}, "notes_on_the_results": {"notes": ["By their coarse meshes of k-points, the list's energies can be several meV off.", "The magnetic order is undecided, since the lowest states are too close to rank with confidence. One of them has opposed spins and no net moment, and the values are for another.", "This is the lowest state found from nine collinear starts. The list's distances and energies, per Y, are from rougher runs with fewer k-points, on the structure relaxed from parallel spins. With the full k-points, and relaxed only where that promised a gain, the best other state lies 1.9 meV per Y higher. The list leaves out further states, from +46 up."]}}